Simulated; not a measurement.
{"formula": "CmSb5O12", "space_group": "R-3m", "property": "magnetic ground state among collinear orders", "method": {"name": "r²SCAN", "program": "dft", "known_error": "On compounds of Ce, Yb and the actinides in our tests, it told rightly whether a magnet has a net moment or is an antiferromagnet in 29 of 41, and gave moments to 30 of 43 that have no magnetic order."}, "notes": ["The moments are spins alone, and a site's is that within a sphere whose radius is about 0.4 of its atom's shortest bond.", "The values with spin–orbit coupling rest on a further run, with no atom moved and the spins started along c. All the others leave it out.", "Nearly all the compounds of Cm from which the hull is built are copies of like elements' compounds, so a missing competing phase is likelier than usual.", "The gap in r²SCAN is typically 20 to 30% too narrow, by our tests.", "With spin–orbit coupling a gap in r²SCAN is usually too narrow, so it needn't be nearer the real one than the gap without."], "caution": "Some of these results are doubtful; see the notes after them.", "structure": {"cell": {"a": 7.291, "c": 16.285}, "sites": [["Cm", "3a", 0, 0, 0], ["Sb", "6c", 0, 0, 0.3505], ["Sb", "9d", 0.5, 0, 0.5], ["O", "18h", 0.1244, 0.8756, 0.1325], ["O", "18h", 0.1321, 0.8679, 0.715]], "relaxed_in": "r²SCAN", "starting_structure": "a guess, made by putting other elements into another crystal's structure, with its cell estimated from like compounds, by learned potentials and a fit to DFT's volumes"}, "values": {"magnetic_order": "ferromagnetic", "kind_of_order_is_decided_in_this_method": false, "net_moment_μB_per_formula_unit": 7.0, "magnetisation_T": 0.33, "site_moments_μB": {"Cm": 6.69}, "with_spin_orbit": {"sizes_of_spin_moments_μB": {"Cm": 6.52}, "net_spin_moment_μB_per_formula_unit": 6.84}, "without_it_on_the_same_k_points": {"sizes_of_spin_moments_μB": {"Cm": 6.69}, "net_spin_moment_μB_per_formula_unit": 7.0}, "list_of_orders": [{"order": "spins opposed in 2/3 of the Cm–Cm pairs at 6.87 Å", "energy_meV_per_magnetic_atom": -0.2}, {"order": "spins opposed in all of the Cm–Cm pairs at 6.87 Å", "energy_meV_per_magnetic_atom": -0.2}, {"order": "spins opposed in 1/3 of the Cm–Cm pairs at 6.87 Å", "energy_meV_per_magnetic_atom": -0.1}, {"order": "parallel spins", "energy_meV_per_magnetic_atom": 0}]}, "ground_state": {"method": "r²SCAN", "program": "dft", "energy_above_hull_meV_per_atom": 5}, "notes_on_the_results": {"notes": ["By their coarse meshes of k-points, the list's energies can be several meV off.", "The lowest orders that were compared lie within 1 meV per magnetic atom of each other, so in this method the crystal would order only below about 10 K, if at all, unless other pairs of spins couple more strongly.", "The magnetic order is undecided, since the lowest states are too close to rank with confidence. One of them has opposed spins and no net moment, and the values are for another.", "No state is clearly lower than this one, of those found from four collinear starts. The list's distances and energies, per Cm, are from rougher runs with fewer k-points, on the structure relaxed from parallel spins. With the full k-points, and relaxed only where that promised a gain, the best other state lies 0.1 meV per Cm lower. That is so slight that parallel spins are shown by convention. In the rougher runs, an opposed order at −0.2 meV per Cm has a gap in r²SCAN that is 0.06 eV wider than parallel spins'."]}}